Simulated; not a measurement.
{"formula": "Y2Pd4ZnSn3", "space_group": "P-4m2", "property": "plasma frequency and Fermi velocity", "method": {"name": "r²SCAN", "program": "The DFT code and BoltzTraP2 26.3.1", "known_error": "In our tests on 28 metals, its plasma frequencies missed the measured ones by 13% in the median and were mostly too high, most of all in the magnets Fe and FeSn, at 1.7 and 2.6 times the measured."}, "notes": ["BoltzTraP2 interpolated the bands from 1632 irreducible k-points. The sums over the Fermi surface are at 300 K, without spin–orbit coupling. The plasma frequency is Drude's, unscreened. All electrons are taken to have one mean free path λ, which isn't calculated. Correlations that make electrons heavier are left out."], "values": {"plasma_frequency_eV": 4.44, "rms_fermi_velocity_1e5_m_per_s": 5.52, "resistivity_times_mean_free_path_1e-16_ohm_m2": 14.4, "lowest_plasma_frequency_eV": 3.2, "highest_plasma_frequency_eV": 4.94, "resistivity_times_mean_free_path_along_best_axis_1e-16_ohm_m2": 11.5, "resistivity_times_mean_free_path_along_worst_axis_1e-16_ohm_m2": 29.4}, "structure": {"cell": {"a": 4.323, "c": 11.07}, "sites": [["Y", "2g", 0, 0.5, 0.2602], ["Pd", "1a", 0, 0, 0], ["Pd", "1b", 0.5, 0.5, 0], ["Pd", "2g", 0, 0.5, 0.6328], ["Zn", "1c", 0.5, 0.5, 0.5], ["Sn", "1d", 0, 0, 0.5], ["Sn", "2g", 0, 0.5, 0.8635]], "relaxed_in": "r²SCAN", "starting_structure": "a guess, made by putting other elements into a known structure and scaling its cell"}, "ground_state": {"method": "r²SCAN", "program": "dft", "energy_above_hull_meV_per_atom": 86, "magnetic_order": "none"}, "notes_on_the_results": {"notes": ["The plasma frequency is 4.94 eV in the ab plane and 3.20 along c, with a root mean square of 4.44. On their own k-mesh, these sums have 0.51 states per eV and atom at the Fermi level.", "The resistivity times λ is 11.5 × 10⁻¹⁶ Ω m² in the ab plane and 29.4 along c, with a harmonic mean of 14.4."]}, "run_times": {"this_property": ["r²SCAN single point with band energies (10 atoms, 256 k-points, bands at 50 k-points): 28 s on 4 vCPUs (AMD EPYC).", "r²SCAN single point with band energies, 9 runs (10 atoms, 256 k-points): from 12 s (bands at 105 k-points) to 39 s (bands at 320 k-points) on 16 vCPUs (AMD EPYC), summing to 4.3 min.", "BoltzTraP2, band interpolation and Boltzmann transport, 5 runs (10 atoms, 8 bands): from 4 s (50 irreducible k-points) to 20 s (1,632 irreducible k-points) on 4 vCPUs (AMD EPYC), summing to 41 s.", "Together these used 74 vCPU-minutes."]}}